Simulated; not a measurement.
{"formula": "BaCuIn2Sn", "space_group": "I4mm", "property": "Bader charges", "method": {"name": "r²SCAN, with Bader's analysis of the density", "program": "our DFT code", "known_error": "In our tests on over 100 crystals, our DFT code's and VASP's mean charges of an element differed by 0.01 e in the median, and by about 0.3 e at most, in perchlorates, where our DFT code's match a calculation with all the electrons."}, "notes": ["A Bader charge is not an oxidation state: in a salt it's usually smaller, and in an alloy it also counts how the atoms share the space.", "Our own script averages the atoms' charges, and gives any maximum of the density on a bond between two like atoms of a non-metal or metalloid to those atoms.", "Electrons between the atoms, as in an electride, count as an atom's unless the density has a maximum there.", "The values leave out spin–orbit coupling."], "values": {"mean_charges_e": {"Ba": 1.23, "Cu": -0.45, "In": -0.04, "Sn": -0.71}, "mean_basin_volumes_Å3": {"Ba": 27.7, "Cu": 19.6, "In": 26.3, "Sn": 32.7}}, "structure": {"cell": {"a": 4.736, "c": 11.811}, "sites": [["Ba", "2a", 0, 0, 0], ["Cu", "2a", 0, 0, 0.3738], ["In", "4b", 0, 0.5, 0.2627], ["Sn", "2a", 0, 0, 0.5976]], "relaxed_in": "r²SCAN", "starting_structure": "a guess, made by putting other elements into another crystal's structure, and relaxing or resizing it with learned potentials"}, "ground_state": {"method": "r²SCAN", "program": "our DFT code", "energy_above_hull_meV_per_atom": 9, "magnetic_order": "none"}, "run_times": {"this_property": ["Our DFT code, r²SCAN single point with Bader charges (5 atoms, 864 k-points): 25 s on 4 vCPUs (AMD EPYC)."]}}